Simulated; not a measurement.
{"material": "I-42m Zr₃GeO₈(001) on I23 Bi₁₂GeO₂₀(100)", "family": "junctions of semiconductors and insulators", "design": {"substrate": "Bi12GeO20", "film": "Zr3GeO8", "fit": 1}, "method": "One abrupt interface between two stoichiometric slabs in vacuum, at 0 K, with the film strained to the substrate. Indices are on the axes of each space group's standard setting. Each crystal was relaxed beforehand in r²SCAN+rVV10 in VASP. The learned potential PET-MAD ranked its faces and endings, and with D3 chose the arrangement, and but for magnetic metals and some other magnets set the film's thinning and inner displacements and each slab's far face, which DFT holds as they are. r²SCAN+rVV10 in our DFT code (PAW, 480 eV, dipole correction) relaxed up to 6 Å on each side of the interface, and the same atoms of each slab alone, for up to three pairs of endings. The values are those of the pair with the highest work of separation less the cost of its two cuts, which is the potential's less what the bare slabs gain in DFT. Band edges are those of the unstrained bulk crystals in HSE06, plus any spin–orbit shift, lined up by the atoms' potentials in each slab's middle, and followed to the interface along any field there. The spin–orbit shifts of Bi₁₂GeO₂₀ are HSE06's own, on that build. They're how far the whole zone's edges move, against the mean potential, when the coupling is turned on. The spin–orbit shifts of Zr₃GeO₈ are from r²SCAN in VASP.", "check_against_measurements": {"summary": "The valence offsets were compared with published measurements on 103 pairs, whatever face was measured, and the conduction offsets on 40, many of them derived from measured gaps. They were 0.91 and 0.93 eV off (root mean square). Half of the valence offsets were within 0.38 eV, but 19 missed by over 1 eV, and the worst by 3.9 eV. Sorted afterwards, those with a face that is said to be made neutral by a partly filled plane, or with a warning of a field, did no better than predicting no change, and those with a gap of over 6 eV were about 1.2 eV off. The work and the dipole are unchecked. About a fifth of the library was added after this comparison: most of its magnets, ordered alloys and semimetals, every crystal of over 24 atoms, and those with Pr, Nd or a noble gas.", "properties": {"valence offset": {"bar": "missed, with a mean error in a change of 0.92 eV, against a bar of 0.35 and 1.76 for predicting no change", "least_change_taken_as_resolved": "0.95 eV"}, "conduction offset": {"bar": "missed, with a mean error in a change of 0.70 eV, against a bar of 0.35 and 1.42 for predicting no change", "least_change_taken_as_resolved": "0.95 eV"}}}, "known_limit": "Our DFT code often warns that a k-mesh, which is shifted off Γ, lacks the crystal's symmetry. For 107 bulk crystals with that warning, the HSE06 gaps were within 0.1 eV of VASP's. Its effect on the slabs is untested.", "warnings": ["Only those faces of Bi₁₂GeO₂₀ that have small cells were tried, so it may have one of lower energy.", "Nothing tests how far the two crystals would react in time, or whether this interface could be grown. Other faces, endings or oxygen contents can give very different values."], "caution": "Some of these results are doubtful; see the notes after them.", "substrate": {"formula": "Bi12GeO20", "space_group": "I23", "lattice_lengths_A": [10.113, 10.113, 10.113], "face": "(100)", "cells_in_the_ending": 1, "outer_planes_before_relaxing": "O₂, Bi₂GeO₄ at 1.0 Å, Bi₂ at 1.2 Å, O₂ at 2.0 Å", "on_the_relaxed_bare_face": "each element's outermost atom lies at a depth of 0.0 Å for O, 0.8 Å for Bi and 0.8 Å for Ge", "hse06_gap_eV": 3.22, "r2scan_rvv10_gap_without_spin_orbit_coupling_eV": 2.82, "spin_orbit_coupling_included": true, "bare_ionisation_energy_eV": 6.68, "bare_electron_affinity_eV": 3.46}, "film": {"formula": "Zr3GeO8", "space_group": "I-42m", "lattice_lengths_A": [5.009, 5.009, 10.454], "face": "(001)", "cells_in_the_ending": 1, "outer_planes_before_relaxing": "O₂, Zr₂ at 1.0 Å, O₂ at 1.9 Å, O₂ at 2.6 Å", "on_the_relaxed_bare_face": "each element's outermost atom lies at a depth of 0.0 Å for O, 0.9 Å for Zr and 3.6 Å for Ge", "note": "The lattice lengths are the unstrained crystal's, and the bare levels the strained film's.", "hse06_gap_eV": 5.72, "r2scan_rvv10_gap_without_spin_orbit_coupling_eV": 4.58, "spin_orbit_coupling_included": true, "bare_ionisation_energy_eV": 8.75, "bare_electron_affinity_eV": 3.04}, "fit": "4 cells of Zr₃GeO₈(001) on 1 of Bi₁₂GeO₂₀(100), in 102.3 Å² and 324 atoms; the film is strained by +0.9% and +0.9% in the plane and −0.4% along its normal", "values": {"valence_offset_eV": -0.85, "conduction_offset_eV": 1.65, "work_of_separation_J_per_m2": 1.17, "shortest_distance_across_A": 2.1, "interface_dipole_eV": 1.22, "alignment": "straddling (type I), with the lower conduction edge in Bi₁₂GeO₂₀ and the higher valence edge in Bi₁₂GeO₂₀"}, "standard_errors": {"work_of_separation_J_per_m2": 0.02, "valence_offset_eV": 0.24, "conduction_offset_eV": 0.24, "interface_dipole_eV": 0.02, "shortest_distance_across_A": 0.01}, "definitions": {"valence_offset_eV": "The film's valence edge less the substrate's.", "conduction_offset_eV": "The film's conduction edge less the substrate's.", "work_of_separation_J_per_m2": "The energy to part the interface into two relaxed slabs, with the film still strained.", "shortest_distance_across_A": "The shortest distance between an atom of the substrate and one of the film.", "interface_dipole_eV": "How far joining raises the film's levels against the substrate's, from where a common vacuum level puts them.", "standard_errors": "Rough allowances for tied endings, a field in a slab, charge in r²SCAN's bands or a semimetal's gap on the k-mesh. They aren't statistical, and leave out the method's own error."}, "search": ["the learned potential PET-MAD, with D3's dispersion, relaxed 128 placings of 4 pairs of endings, and has a work of separation of 1.16 J/m² for this one", "Bi₁₂GeO₂₀ ends, before relaxing and in one cell of its face, in O₂, Bi₂GeO₄ at 1.0 Å, Bi₂ at 1.2 Å, O₂ at 2.0 Å", "Zr₃GeO₈ ends, before relaxing and in one cell of its face, in O₂, Zr₂ at 1.0 Å, O₂ at 1.9 Å, O₂ at 2.6 Å"], "other_endings": ["in the same DFT with Bi₁₂GeO₂₀ ending in O₂, Bi₄O₂ at 0.5 Å, O₄ at 1.2 Å, Bi₄O₂ at 1.8 Å, which ranks 0.04 J/m² behind: valence offset −1.32 eV, conduction offset +1.18 eV, dipole +1.27 eV and work of separation 1.14 J/m², with a bare ionisation energy of 6.16 eV for Bi₁₂GeO₂₀ and Zr–O nearest across (its joined cell's furthest atom, of O, moved 1.99 Å; less sure, for a rearranged joined cell)", "in the same DFT with Zr₃GeO₈ ending in O₂, ZrGe at 0.9 Å, O₂ at 1.9 Å, O₂ at 2.6 Å, which ranks 0.05 J/m² behind: valence offset −1.33 eV, conduction offset +1.17 eV, dipole +0.64 eV and work of separation 1.13 J/m², with a bare ionisation energy of 8.65 eV for Zr₃GeO₈ and Zr–O nearest across (its joined cell's furthest atom, of O, moved 1.43 Å; less sure, for a rearranged joined cell)", "another pair of endings ties with the first, in this ranking or in the potential's alone, so its values could have come first"], "bonding": "shortest distance across 2.10 Å (Zr–O, the film's atom first); contacts within 1.17 times their covalent radii and 0.7 Å of both atoms' shortest: Zr–O 7.8 per nm² at 2.10–2.44 Å, O–Bi 5.9 per nm² at 2.19–2.31 Å", "structure": {"cell_A": [[10.113, 0.0, 0.0], [0.0, 10.113, 0.0], [0.0, 0.0, 53.76]], "symbols": "O O Bi Bi Bi Bi O O O O O O O O Bi Bi Bi Bi O O O O Bi Bi O O Ge O O Bi Bi O O O O Bi Bi Bi Bi O O O O O O O O Bi Bi Bi Bi O O O O Bi Bi O O Ge O O Bi Bi O O O O Bi Bi Bi Bi O O O O O O O O Bi Bi Bi Bi O O O O Bi Bi O O Ge O O Bi Bi O O O O Bi Bi Bi Bi O O O O O O O O Bi Bi Bi Bi O O O O Bi Bi O O Ge O O Bi Bi O O O O Zr Ge O O O O Zr Zr O O O O Zr Ge O O O O Zr Zr O O O O Zr Ge O O O O Zr Zr O O O O Zr Ge O O O O Zr Zr O O O O Zr Ge O O O O Zr Zr O O O O Zr Ge O O O O Zr Zr O O O O Zr Ge O O O O Zr Zr O O O O Zr Ge O O O O Zr Zr O O O O Zr Ge O O O O Zr Zr O O O O Zr Ge O O O O Zr Zr O O O O Zr Ge O O O O Zr Zr O O O O Zr Ge O O O O Zr Zr O O O O Zr Ge O O O O Zr Zr O O O O Zr Ge O O O O Zr Zr O O O O Zr Ge O O O O Zr Zr O O O O Zr Ge O O O O Zr Zr O O", "substrate_atoms": 132, "positions_from_the_learned_potential_A": [[3.46, 5.05, 6.6], [6.66, 5.07, 6.6], [3.26, 9.84, 7.1], [6.85, 0.26, 7.1], [5.0, 3.39, 7.05], [5.12, 6.71, 7.05], [2.2, 8.01, 7.42], [7.9, 2.1, 7.42], [9.89, 6.39, 7.55], [0.22, 3.73, 7.55], [4.97, 8.84, 7.75], [5.14, 1.27, 7.74], [6.97, 7.02, 8.31], [3.15, 3.09, 8.3], [9.82, 1.91, 8.37], [0.29, 8.21, 8.37], [8.16, 5.16, 8.11], [1.96, 4.95, 8.1], [7.63, 9.94, 8.97], [2.48, 0.17, 8.97], [4.24, 6.19, 9.06], [5.87, 3.92, 9.07], [3.27, 1.91, 10.1], [6.84, 8.2, 10.1], [1.32, 7.56, 10.14], [8.79, 2.55, 10.14], [5.06, 5.06, 10.16], [8.78, 7.54, 10.39], [1.33, 2.57, 10.39], [6.85, 1.76, 10.4], [3.26, 8.35, 10.4], [3.98, 4.14, 11.19], [6.13, 5.97, 11.2], [7.65, 0.16, 11.63], [2.47, 9.96, 11.62], [8.29, 4.9, 12.01], [1.82, 5.21, 12.01], [9.96, 8.34, 12.06], [0.15, 1.77, 12.06], [7.04, 3.08, 12.22], [3.08, 7.04, 12.22], [4.93, 1.35, 12.74], [5.18, 8.76, 12.74], [9.99, 3.71, 12.8], [0.12, 6.4, 12.8], [1.98, 1.98, 13.32], [8.13, 8.13, 13.32], [4.9, 6.83, 13.47], [5.21, 3.29, 13.47], [3.23, 0.15, 13.53], [6.88, 9.96, 13.53], [2.56, 4.93, 13.95], [7.56, 5.18, 13.95], [9.09, 1.02, 14.27], [1.02, 9.09, 14.27], [8.34, 6.88, 15.14], [1.77, 3.23, 15.14], [6.4, 2.5, 15.17], [3.71, 7.61, 15.17], [0.0, 0.0, 15.3], [3.71, 2.5, 15.42], [6.4, 7.61, 15.42], [1.77, 6.88, 15.45], [8.34, 3.23, 15.45], [9.09, 9.09, 16.32], [1.02, 1.02, 16.32], [2.56, 5.18, 16.64], [7.56, 4.93, 16.64], [3.23, 9.96, 17.07], [6.88, 0.15, 17.07], [4.9, 3.29, 17.12], [5.21, 6.83, 17.12], [1.98, 8.13, 17.28], [8.13, 1.98, 17.28], [9.99, 6.4, 17.8], [0.12, 3.71, 17.8], [4.93, 8.76, 17.85], [5.18, 1.35, 17.85], [7.04, 7.04, 18.37], [3.08, 3.08, 18.37], [9.96, 1.77, 18.53], [0.15, 8.34, 18.53], [8.29, 5.21, 18.58], [1.82, 4.9, 18.58], [7.61, 9.99, 19.0], [2.5, 0.12, 19.0], [4.03, 6.08, 19.33], [6.08, 4.03, 19.33], [3.29, 1.82, 20.2], [6.83, 8.29, 20.2], [1.35, 7.56, 20.23], [8.76, 2.56, 20.23], [5.06, 5.06, 20.35], [8.76, 7.56, 20.47], [1.35, 2.56, 20.47], [6.83, 1.82, 20.5], [3.29, 8.29, 20.5], [4.03, 4.04, 21.36], [6.07, 6.07, 21.37], [7.6, 0.17, 21.69], [2.52, 9.94, 21.69], [8.3, 4.81, 22.12], [1.82, 5.29, 22.12], [9.86, 8.36, 22.19], [0.25, 1.75, 22.18], [7.07, 3.01, 22.36], [3.05, 7.1, 22.36], [4.93, 1.34, 22.85], [5.17, 8.77, 22.85], [10.03, 3.68, 22.9], [0.1, 6.43, 22.91], [2.16, 1.98, 23.26], [7.95, 8.12, 23.26], [4.9, 6.82, 23.62], [5.21, 3.29, 23.63], [3.29, 0.1, 23.64], [6.83, 10.01, 23.64], [2.57, 5.06, 24.05], [7.56, 5.04, 24.06], [9.14, 0.98, 24.47], [0.97, 9.12, 24.47], [8.23, 6.86, 25.12], [1.89, 3.25, 25.11], [6.29, 2.1, 25.21], [3.83, 8.0, 25.21], [0.0, 10.11, 25.6], [3.91, 3.3, 25.71], [6.21, 6.79, 25.74], [1.94, 7.17, 25.44], [8.18, 2.94, 25.45], [9.08, 9.03, 26.55], [1.04, 1.08, 26.55], [1.17, 6.22, 47.16], [8.94, 3.88, 47.16], [7.59, 2.52, 46.23], [0.0, 5.05, 46.47], [9.02, 6.14, 45.52], [1.09, 3.96, 45.52], [8.56, 3.49, 44.58], [1.56, 6.61, 44.58], [0.0, 2.52, 43.69], [7.58, 5.05, 43.7], [9.13, 6.03, 42.78], [0.98, 4.08, 42.78], [8.67, 3.59, 42.02], [1.44, 6.52, 42.02], [10.11, 5.05, 41.08], [7.58, 2.52, 41.08], [1.46, 3.61, 40.15], [8.64, 6.49, 40.15], [0.98, 6.04, 39.42], [9.13, 4.06, 39.42], [7.58, 5.05, 38.48], [10.11, 2.52, 38.48], [1.53, 3.51, 37.54], [8.57, 6.6, 37.54], [1.08, 6.11, 36.81], [9.02, 4.0, 36.81], [7.58, 2.52, 35.88], [10.11, 5.05, 35.88], [9.05, 6.14, 34.94], [1.06, 3.96, 34.94], [8.57, 3.51, 34.22], [1.54, 6.59, 34.22], [10.11, 2.52, 33.28], [7.58, 5.05, 33.28], [9.09, 6.05, 32.32], [1.01, 4.05, 32.32], [8.69, 3.59, 31.65], [1.42, 6.51, 31.65], [10.11, 5.05, 30.72], [7.58, 2.59, 30.67], [1.52, 3.5, 29.79], [8.59, 6.6, 29.79], [0.94, 6.04, 29.06], [9.17, 4.06, 29.06], [7.57, 5.16, 28.32], [0.06, 2.44, 28.26], [1.2, 3.84, 27.23], [8.92, 6.27, 27.23], [6.23, 6.22, 47.16], [3.89, 3.88, 47.16], [2.53, 2.52, 46.23], [5.06, 5.05, 46.47], [3.97, 6.14, 45.52], [6.15, 3.96, 45.52], [3.5, 3.49, 44.58], [6.61, 6.61, 44.58], [5.06, 2.52, 43.69], [2.53, 5.05, 43.7], [4.07, 6.03, 42.78], [6.04, 4.08, 42.78], [3.61, 3.59, 42.02], [6.49, 6.52, 42.02], [5.05, 5.05, 41.08], [2.53, 2.52, 41.08], [6.52, 3.61, 40.15], [3.59, 6.49, 40.15], [6.04, 6.04, 39.42], [4.07, 4.06, 39.42], [2.53, 5.05, 38.48], [5.05, 2.52, 38.48], [6.59, 3.51, 37.54], [3.51, 6.6, 37.54], [6.14, 6.11, 36.81], [3.96, 4.0, 36.81], [2.53, 2.52, 35.88], [5.05, 5.05, 35.88], [3.99, 6.14, 34.94], [6.11, 3.96, 34.94], [3.51, 3.51, 34.22], [6.6, 6.59, 34.22], [5.05, 2.52, 33.28], [2.53, 5.05, 33.28], [4.08, 6.0, 32.35], [6.03, 4.1, 32.35], [3.69, 3.53, 31.5], [6.42, 6.57, 31.5], [5.06, 5.05, 30.62], [2.58, 2.4, 30.71], [6.67, 3.9, 29.85], [3.44, 6.2, 29.85], [5.9, 6.26, 28.71], [4.21, 3.83, 28.71], [2.54, 4.94, 28.32], [5.06, 2.53, 27.33], [6.81, 3.86, 27.02], [3.3, 6.24, 27.02], [1.17, 1.17, 47.16], [8.94, 8.93, 47.16], [7.59, 7.58, 46.23], [0.0, 10.11, 46.47], [9.02, 1.09, 45.52], [1.09, 9.01, 45.52], [8.56, 8.55, 44.58], [1.56, 1.55, 44.58], [0.0, 7.58, 43.69], [7.58, 10.11, 43.7], [9.13, 0.97, 42.78], [0.98, 9.14, 42.78], [8.67, 8.64, 42.02], [1.44, 1.47, 42.02], [10.11, 10.11, 41.08], [7.58, 7.58, 41.08], [1.46, 8.67, 40.15], [8.64, 1.44, 40.15], [0.98, 0.98, 39.42], [9.13, 9.12, 39.42], [7.58, 10.11, 38.48], [10.11, 7.58, 38.48], [1.53, 8.57, 37.54], [8.57, 1.54, 37.54], [1.08, 1.06, 36.81], [9.02, 9.05, 36.81], [7.58, 7.58, 35.88], [10.11, 10.11, 35.88], [9.05, 1.08, 34.94], [1.06, 9.02, 34.94], [8.57, 8.57, 34.22], [1.54, 1.53, 34.22], [10.11, 7.58, 33.28], [7.58, 10.11, 33.28], [9.1, 0.99, 32.34], [1.01, 9.11, 32.34], [8.68, 8.66, 31.68], [1.44, 1.44, 31.68], [10.11, 10.11, 30.75], [7.54, 7.71, 30.71], [1.43, 8.59, 29.79], [8.69, 1.51, 29.79], [1.0, 0.92, 29.13], [9.11, 9.18, 29.13], [7.55, 0.01, 28.1], [10.06, 7.67, 28.26], [1.56, 8.44, 27.19], [8.56, 1.66, 27.19], [6.23, 1.17, 47.16], [3.89, 8.93, 47.16], [2.53, 7.58, 46.23], [5.06, 10.11, 46.47], [3.97, 1.09, 45.52], [6.15, 9.01, 45.52], [3.5, 8.55, 44.58], [6.61, 1.55, 44.58], [5.06, 7.58, 43.69], [2.53, 10.11, 43.7], [4.07, 0.97, 42.78], [6.04, 9.14, 42.78], [3.61, 8.64, 42.02], [6.49, 1.47, 42.02], [5.05, 10.11, 41.08], [2.53, 7.58, 41.08], [6.52, 8.67, 40.15], [3.59, 1.44, 40.15], [6.04, 0.98, 39.42], [4.07, 9.12, 39.42], [2.53, 10.11, 38.48], [5.05, 7.58, 38.48], [6.59, 8.57, 37.54], [3.51, 1.54, 37.54], [6.14, 1.06, 36.81], [3.96, 9.05, 36.81], [2.53, 7.58, 35.88], [5.05, 10.11, 35.88], [3.99, 1.08, 34.94], [6.11, 9.02, 34.94], [3.51, 8.57, 34.22], [6.6, 1.53, 34.22], [5.05, 7.58, 33.28], [2.53, 10.11, 33.28], [4.06, 0.96, 32.32], [6.05, 9.14, 32.31], [3.67, 8.59, 31.49], [6.44, 1.51, 31.49], [5.05, 10.1, 30.54], [2.53, 7.5, 30.67], [6.64, 8.92, 29.77], [3.47, 1.18, 29.78], [6.01, 1.22, 28.72], [4.11, 8.88, 28.72], [2.56, 10.09, 28.1], [5.05, 7.57, 27.32], [6.33, 9.09, 26.99], [3.78, 1.02, 26.99]], "relaxed_positions_A": [[3.46, 5.05, 6.6], [6.66, 5.07, 6.6], [3.26, 9.84, 7.1], [6.85, 0.26, 7.1], [5.0, 3.39, 7.05], [5.12, 6.71, 7.05], [2.2, 8.01, 7.42], [7.9, 2.1, 7.42], [9.89, 6.39, 7.55], [0.22, 3.73, 7.55], [4.97, 8.84, 7.75], [5.14, 1.27, 7.74], [6.97, 7.02, 8.31], [3.15, 3.09, 8.3], [9.82, 1.91, 8.37], [0.29, 8.21, 8.37], [8.16, 5.16, 8.11], [1.96, 4.95, 8.1], [7.63, 9.94, 8.97], [2.48, 0.17, 8.97], [4.24, 6.19, 9.06], [5.87, 3.92, 9.07], [3.27, 1.91, 10.1], [6.84, 8.2, 10.1], [1.32, 7.56, 10.14], [8.79, 2.55, 10.14], [5.06, 5.06, 10.16], [8.78, 7.54, 10.39], [1.33, 2.57, 10.39], [6.85, 1.76, 10.4], [3.26, 8.35, 10.4], [3.98, 4.14, 11.19], [6.13, 5.97, 11.2], [7.65, 0.16, 11.63], [2.47, 9.96, 11.62], [8.29, 4.9, 12.01], [1.82, 5.21, 12.01], [9.96, 8.34, 12.06], [0.15, 1.77, 12.06], [7.04, 3.08, 12.22], [3.08, 7.04, 12.22], [4.93, 1.35, 12.74], [5.18, 8.76, 12.74], [9.99, 3.71, 12.8], [0.12, 6.4, 12.8], [1.98, 1.98, 13.32], [8.13, 8.13, 13.32], [4.9, 6.83, 13.47], [5.21, 3.29, 13.47], [3.23, 0.15, 13.53], [6.88, 9.96, 13.53], [2.56, 4.93, 13.95], [7.56, 5.18, 13.95], [9.09, 1.02, 14.27], [1.02, 9.09, 14.27], [8.34, 6.88, 15.14], [1.77, 3.23, 15.14], [6.4, 2.5, 15.17], [3.71, 7.61, 15.17], [0.0, 0.0, 15.3], [3.71, 2.5, 15.42], [6.4, 7.61, 15.42], [1.77, 6.88, 15.45], [8.34, 3.23, 15.45], [9.09, 9.09, 16.32], [1.02, 1.02, 16.32], [2.56, 5.18, 16.64], [7.56, 4.93, 16.64], [3.23, 9.96, 17.07], [6.88, 0.15, 17.07], [4.9, 3.29, 17.12], [5.21, 6.83, 17.12], [1.98, 8.13, 17.28], [8.13, 1.98, 17.28], [9.99, 6.4, 17.8], [0.12, 3.71, 17.8], [4.93, 8.76, 17.85], [5.18, 1.35, 17.85], [7.04, 7.04, 18.37], [3.08, 3.08, 18.37], [9.96, 1.77, 18.53], [0.15, 8.34, 18.53], [8.29, 5.21, 18.58], [1.82, 4.9, 18.58], [7.61, 9.99, 19.0], [2.5, 0.12, 19.0], [4.03, 6.08, 19.33], [6.08, 4.03, 19.33], [3.29, 1.82, 20.2], [6.83, 8.29, 20.2], [1.35, 7.56, 20.23], [8.76, 2.56, 20.23], [5.06, 5.06, 20.35], [8.76, 7.56, 20.47], [1.35, 2.56, 20.47], [6.83, 1.82, 20.5], [3.29, 8.29, 20.5], [4.05, 4.03, 21.38], [6.06, 6.08, 21.39], [7.61, 0.17, 21.7], [2.5, 9.94, 21.7], [8.3, 4.81, 22.12], [1.81, 5.29, 22.12], [9.85, 8.35, 22.17], [0.26, 1.75, 22.17], [7.06, 3.02, 22.38], [3.06, 7.09, 22.38], [4.95, 1.34, 22.83], [5.16, 8.78, 22.82], [10.03, 3.68, 22.89], [0.08, 6.42, 22.89], [2.18, 2.0, 23.25], [7.92, 8.1, 23.25], [4.92, 6.83, 23.58], [5.19, 3.28, 23.59], [3.29, 0.11, 23.63], [6.82, 10.0, 23.62], [2.56, 5.04, 24.05], [7.56, 5.06, 24.05], [9.13, 0.98, 24.47], [0.99, 9.13, 24.47], [8.25, 6.86, 25.1], [1.86, 3.25, 25.1], [6.25, 2.1, 25.22], [3.87, 8.01, 25.23], [0.0, 10.11, 25.59], [3.86, 3.32, 25.76], [6.26, 6.76, 25.78], [1.97, 7.18, 25.43], [8.15, 2.92, 25.43], [9.09, 9.03, 26.55], [1.03, 1.08, 26.55], [1.17, 6.22, 47.14], [8.94, 3.88, 47.14], [7.59, 2.52, 46.22], [0.0, 5.05, 46.45], [9.03, 6.14, 45.5], [1.09, 3.96, 45.5], [8.56, 3.49, 44.56], [1.56, 6.61, 44.56], [0.0, 2.52, 43.68], [7.59, 5.05, 43.69], [9.13, 6.03, 42.76], [0.98, 4.08, 42.76], [8.67, 3.59, 42.0], [1.44, 6.52, 42.0], [10.11, 5.05, 41.06], [7.58, 2.52, 41.07], [1.47, 3.61, 40.13], [8.64, 6.49, 40.13], [0.98, 6.04, 39.41], [9.13, 4.06, 39.41], [7.58, 5.05, 38.46], [10.11, 2.52, 38.46], [1.54, 3.51, 37.52], [8.57, 6.6, 37.52], [1.08, 6.11, 36.8], [9.02, 4.0, 36.8], [7.58, 2.53, 35.86], [10.11, 5.05, 35.86], [9.05, 6.14, 34.93], [1.06, 3.97, 34.93], [8.57, 3.51, 34.2], [1.54, 6.59, 34.2], [10.11, 2.52, 33.26], [7.58, 5.05, 33.26], [9.1, 6.05, 32.31], [1.01, 4.06, 32.31], [8.69, 3.59, 31.64], [1.43, 6.51, 31.64], [10.11, 5.05, 30.7], [7.58, 2.6, 30.64], [1.52, 3.5, 29.78], [8.59, 6.61, 29.78], [0.95, 6.04, 29.05], [9.16, 4.07, 29.05], [7.57, 5.17, 28.29], [0.06, 2.44, 28.24], [1.18, 3.84, 27.22], [8.93, 6.26, 27.22], [6.23, 6.22, 47.14], [3.89, 3.88, 47.14], [2.53, 2.52, 46.22], [5.06, 5.05, 46.45], [3.97, 6.14, 45.5], [6.15, 3.96, 45.5], [3.5, 3.49, 44.56], [6.62, 6.61, 44.56], [5.06, 2.52, 43.68], [2.53, 5.05, 43.69], [4.07, 6.03, 42.76], [6.04, 4.08, 42.76], [3.61, 3.59, 42.0], [6.49, 6.52, 42.0], [5.06, 5.05, 41.06], [2.53, 2.52, 41.07], [6.52, 3.61, 40.13], [3.59, 6.49, 40.13], [6.04, 6.04, 39.41], [4.07, 4.06, 39.41], [2.53, 5.05, 38.46], [5.06, 2.52, 38.46], [6.59, 3.51, 37.52], [3.51, 6.6, 37.52], [6.14, 6.11, 36.8], [3.96, 4.0, 36.8], [2.53, 2.53, 35.86], [5.06, 5.05, 35.86], [3.99, 6.14, 34.93], [6.12, 3.97, 34.93], [3.51, 3.51, 34.2], [6.6, 6.59, 34.2], [5.06, 2.52, 33.26], [2.53, 5.05, 33.26], [4.08, 6.0, 32.34], [6.03, 4.1, 32.34], [3.69, 3.53, 31.5], [6.42, 6.57, 31.5], [5.06, 5.05, 30.61], [2.58, 2.39, 30.7], [6.67, 3.9, 29.84], [3.44, 6.2, 29.84], [5.9, 6.27, 28.71], [4.21, 3.83, 28.71], [2.54, 4.93, 28.3], [5.05, 2.53, 27.3], [6.8, 3.86, 27.01], [3.31, 6.24, 27.01], [1.17, 1.17, 47.14], [8.94, 8.93, 47.14], [7.59, 7.58, 46.22], [0.0, 10.11, 46.45], [9.03, 1.09, 45.5], [1.09, 9.01, 45.5], [8.56, 8.55, 44.56], [1.56, 1.55, 44.56], [0.0, 7.58, 43.68], [7.59, 10.11, 43.69], [9.13, 0.97, 42.76], [0.98, 9.14, 42.76], [8.67, 8.64, 42.0], [1.44, 1.47, 42.0], [10.11, 10.11, 41.06], [7.58, 7.58, 41.07], [1.47, 8.67, 40.13], [8.64, 1.44, 40.13], [0.98, 0.98, 39.41], [9.13, 9.12, 39.41], [7.58, 10.11, 38.46], [10.11, 7.58, 38.46], [1.54, 8.57, 37.52], [8.57, 1.54, 37.52], [1.08, 1.06, 36.8], [9.02, 9.05, 36.8], [7.58, 7.58, 35.86], [10.11, 10.11, 35.86], [9.05, 1.08, 34.93], [1.06, 9.02, 34.93], [8.57, 8.57, 34.2], [1.54, 1.53, 34.2], [10.11, 7.58, 33.26], [7.58, 10.11, 33.26], [9.1, 0.99, 32.33], [1.01, 9.11, 32.33], [8.67, 8.66, 31.67], [1.44, 1.44, 31.67], [10.11, 10.11, 30.74], [7.53, 7.71, 30.7], [1.42, 8.59, 29.78], [8.69, 1.51, 29.77], [1.01, 0.93, 29.13], [9.1, 9.17, 29.13], [7.55, 0.01, 28.08], [10.06, 7.67, 28.24], [1.56, 8.44, 27.18], [8.55, 1.66, 27.18], [6.23, 1.17, 47.14], [3.89, 8.93, 47.14], [2.53, 7.58, 46.22], [5.06, 10.11, 46.45], [3.97, 1.09, 45.5], [6.15, 9.01, 45.5], [3.5, 8.55, 44.56], [6.62, 1.55, 44.56], [5.06, 7.58, 43.68], [2.53, 10.11, 43.69], [4.07, 0.97, 42.76], [6.04, 9.14, 42.76], [3.61, 8.64, 42.0], [6.49, 1.47, 42.0], [5.06, 10.11, 41.06], [2.53, 7.58, 41.07], [6.52, 8.67, 40.13], [3.59, 1.44, 40.13], [6.04, 0.98, 39.41], [4.07, 9.12, 39.41], [2.53, 10.11, 38.46], [5.06, 7.58, 38.46], [6.59, 8.57, 37.52], [3.51, 1.54, 37.52], [6.14, 1.06, 36.8], [3.96, 9.05, 36.8], [2.53, 7.58, 35.86], [5.06, 10.11, 35.86], [3.99, 1.08, 34.93], [6.12, 9.02, 34.93], [3.51, 8.57, 34.2], [6.6, 1.53, 34.2], [5.06, 7.58, 33.26], [2.53, 10.11, 33.26], [4.06, 0.96, 32.3], [6.05, 9.14, 32.3], [3.66, 8.59, 31.48], [6.45, 1.51, 31.48], [5.05, 10.11, 30.51], [2.53, 7.5, 30.64], [6.64, 8.91, 29.75], [3.47, 1.19, 29.75], [6.02, 1.22, 28.72], [4.1, 8.88, 28.72], [2.56, 10.09, 28.09], [5.06, 7.57, 27.3], [6.32, 9.11, 26.97], [3.79, 0.99, 26.98]], "largest_force_eV_per_A": 0.029}, "notes_on_the_results": {"warnings": ["The comparison with measurements had no search of the whole zone, and took every spin–orbit shift from r²SCAN, so it doesn't test how the edges of Bi₁₂GeO₂₀ are found here."]}, "run_times": ["structure search with the learned potential PET-MAD and D3 (324 atoms): 2,532 s on 16 vCPUs (AMD EPYC).", "r²SCAN+rVV10 potentials and edges of a bulk crystal in our DFT code, 2 runs (12 to 33 atoms): 9 to 10 s each on 16 vCPUs (AMD EPYC, Intel Xeon).", "HSE06 band edges of a bulk crystal in our DFT code (33 atoms): 19 s on 60 vCPUs (AMD EPYC).", "HSE06 band edges of a bulk crystal in our DFT code (12 atoms): 13 s on 16 vCPUs (AMD EPYC).", "r²SCAN+rVV10 relaxation of a slab in our DFT code, 7 runs (132 to 324 atoms): 106 to 3,017 s each on 16 vCPUs (AMD EPYC, Intel Xeon).", "r²SCAN+rVV10 single point of a slab in our DFT code, 7 runs (132 to 324 atoms): 79 to 682 s each on 16 vCPUs (AMD EPYC, Intel Xeon).", "HSE06 band edges of Bi₁₂GeO₂₀, at listed points and over the zone, in our DFT code (33 atoms): 41 s on 16 vCPUs (AMD EPYC).", "HSE06 band edges of Bi₁₂GeO₂₀ over the zone, without and with spin–orbit coupling, each started from r²SCAN, in our DFT code (33 atoms): 782 s on 16 vCPUs (Intel Xeon).", "HSE06 band edges of Zr₃GeO₈, at listed points and over the zone, in our DFT code (12 atoms): 20 s on 16 vCPUs (AMD EPYC)."]}